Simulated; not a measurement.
{"material": "amorphous Si₈₅Ti₈Mg₇ oxynitride with 33% N", "family": "silicate, aluminate and oxynitride glasses", "design": {"Al": 0, "Mg": 7, "Sr": 0, "La": 0, "Y": 0, "Sc": 0, "Ta": 0, "Ti": 8, "nitrogen": 33}, "nominal_atomic_percent": {"Si": 32.0, "Ti": 3.01, "Mg": 2.63, "O": 41.78, "N": 20.58}, "method": "One small cell of this glass, which a learned potential quenched from the melt. r²SCAN in the DFT code relaxed the atoms without spin, in a cell whose volume the potential had set, and HSE06 was run on the result. A gap lies between a cell's highest filled and lowest empty levels at Γ, so tail and defect states count. The formation energy is from the elements' crystals and O₂ and N₂ molecules, with no correction. The quench is many orders of magnitude faster than any real melt's, and the glass has no hydrogen or pores, so a deposited film may be denser or lighter. This composition may crystallise, unmix or lose nitrogen when it is really melted.", "check_against_measurements": "None of these values has been checked against measurements.", "atoms_in_the_cell": {"Mg": 2, "N": 16, "O": 32, "Si": 24, "Ti": 3}, "shows_crystalline_order": false, "formation_energy_ev_per_atom": -2.219, "r2scan_gap_ev": 2.296, "hse06_gap_ev": 3.423, "relaxation": {"converged": true, "steps": 6, "energy_change_ev": -0.149, "largest_force_left_ev_per_angstrom": 0.038}, "structure_from_the_learned_potential": {"cubic_cell_side_angstrom": 9.947, "positions_angstrom": {"Mg": [[6.242, 4.798, 8.187], [4.341, 7.491, 8.673]], "N": [[2.274, 5.661, 5.068], [7.744, 0.681, 3.909], [8.773, 5.783, 1.323], [3.603, 0.925, 6.507], [0.367, 0.57, 3.191], [3.776, 3.703, 0.58], [1.765, 2.561, 5.245], [7.064, 4.09, 4.52], [5.022, 3.121, 8.0], [6.194, 1.404, 6.075], [5.191, 1.252, 0.355], [4.3, 3.528, 5.259], [7.752, 2.872, 1.35], [3.274, 8.907, 9.735], [0.223, 0.617, 6.126], [8.187, 8.824, 7.052]], "O": [[6.36, 4.703, 0.255], [1.453, 2.442, 1.589], [5.131, 8.85, 1.706], [3.794, 6.964, 3.185], [7.461, 1.229, 8.912], [1.22, 6.658, 2.529], [5.381, 8.62, 6.901], [6.928, 6.561, 5.863], [0.939, 9.34, 8.179], [3.101, 8.274, 5.605], [8.691, 6.108, 4.007], [6.302, 6.803, 8.307], [3.066, 0.49, 2.06], [6.508, 6.877, 2.629], [0.882, 9.906, 0.704], [1.305, 4.862, 0.676], [0.715, 7.626, 6.262], [8.935, 5.003, 6.447], [8.467, 4.312, 8.917], [2.758, 1.844, 8.857], [9.444, 2.842, 4.156], [8.789, 8.248, 2.605], [5.735, 2.134, 3.504], [8.389, 2.603, 6.918], [7.858, 0.277, 1.343], [0.788, 3.235, 7.723], [5.157, 4.53, 2.715], [2.53, 4.412, 2.99], [4.595, 6.348, 0.875], [2.963, 6.612, 7.629], [5.067, 9.581, 4.476], [0.833, 7.403, 0.024]], "Si": [[4.244, 9.377, 5.909], [1.478, 0.843, 1.912], [7.92, 5.401, 5.227], [2.437, 6.1, 3.424], [4.21, 2.441, 9.342], [6.996, 1.406, 0.528], [4.128, 9.875, 0.907], [9.257, 3.805, 7.52], [8.136, 6.774, 2.64], [2.267, 6.996, 6.255], [0.444, 1.581, 4.669], [4.97, 4.757, 1.128], [2.653, 3.939, 4.921], [1.586, 8.842, 9.623], [6.813, 7.719, 7.04], [7.989, 4.398, 0.559], [2.264, 3.789, 1.377], [4.751, 2.271, 6.551], [5.496, 3.697, 4.067], [9.938, 8.98, 6.835], [0.525, 6.227, 1.087], [6.172, 0.82, 4.468], [8.698, 9.857, 2.726], [5.014, 7.327, 2.164]], "Ti": [[1.794, 1.644, 7.154], [7.74, 0.934, 7.149], [7.863, 2.668, 3.339]]}}, "structure_relaxed_by_dft": {"cubic_cell_side_angstrom": 9.947, "positions_angstrom": {"Mg": [[6.227, 4.811, 8.184], [4.31, 7.495, 8.646]], "N": [[2.264, 5.682, 5.064], [7.756, 0.679, 3.916], [8.795, 5.769, 1.321], [3.604, 0.945, 6.52], [0.375, 0.551, 3.181], [3.794, 3.667, 0.603], [1.757, 2.553, 5.225], [7.067, 4.111, 4.545], [4.988, 3.132, 8.008], [6.178, 1.421, 6.078], [5.195, 1.225, 0.35], [4.277, 3.545, 5.263], [7.759, 2.87, 1.36], [3.261, 8.895, 9.733], [0.255, 0.617, 6.119], [8.168, 8.871, 7.045]], "O": [[6.37, 4.702, 0.259], [1.453, 2.436, 1.616], [5.14, 8.83, 1.699], [3.813, 6.964, 3.202], [7.448, 1.264, 8.917], [1.259, 6.675, 2.495], [5.365, 8.632, 6.889], [6.952, 6.57, 5.882], [0.957, 9.365, 8.156], [3.06, 8.318, 5.607], [8.71, 6.117, 4.009], [6.265, 6.814, 8.297], [3.07, 0.484, 2.044], [6.517, 6.855, 2.635], [0.867, 9.906, 0.694], [1.331, 4.856, 0.668], [0.681, 7.622, 6.271], [8.972, 5.009, 6.451], [8.482, 4.297, 8.91], [2.746, 1.796, 8.893], [9.438, 2.812, 4.125], [8.785, 8.242, 2.607], [5.78, 2.157, 3.523], [8.376, 2.616, 6.892], [7.857, 0.261, 1.335], [0.81, 3.214, 7.72], [5.163, 4.526, 2.728], [2.538, 4.417, 3.005], [4.586, 6.32, 0.898], [2.922, 6.63, 7.624], [5.06, 9.6, 4.473], [0.826, 7.393, 9.942]], "Si": [[4.228, 9.4, 5.905], [1.487, 0.824, 1.903], [7.94, 5.421, 5.244], [2.448, 6.115, 3.427], [4.193, 2.408, 9.341], [6.999, 1.403, 0.534], [4.126, 9.856, 0.897], [9.278, 3.784, 7.506], [8.145, 6.763, 2.635], [2.241, 7.024, 6.257], [0.46, 1.568, 4.661], [4.982, 4.739, 1.14], [2.629, 3.941, 4.878], [1.577, 8.847, 9.612], [6.803, 7.746, 7.048], [8.005, 4.375, 0.551], [2.281, 3.767, 1.388], [4.742, 2.275, 6.558], [5.493, 3.713, 4.097], [9.915, 8.984, 6.838], [0.551, 6.223, 1.067], [6.18, 0.821, 4.475], [8.711, 9.858, 2.721], [5.023, 7.31, 2.163]], "Ti": [[1.789, 1.598, 7.176], [7.698, 0.972, 7.157], [7.864, 2.676, 3.365]]}}, "run_times": ["a learned potential's quench at 7 K/ps in LAMMPS, 4 melts to a run, 4 runs (398 to 399 atoms): 6,511 to 6,558 s each on 4 vCPUs (Intel Xeon).", "a learned potential's quench of 6 small cells in LAMMPS (77 atoms): 282 s on 4 vCPUs (Intel Xeon).", "r²SCAN relaxation, 6 runs (77 to 80 atoms): 29 to 76 s each on 16 vCPUs (AMD EPYC, Intel Xeon).", "r²SCAN single point, 6 runs (77 to 80 atoms): 6 to 13 s each on 16 vCPUs (AMD EPYC, Intel Xeon).", "HSE06 single point, 6 runs (77 to 80 atoms): 12 to 34 s each on 16 vCPUs (AMD EPYC, Intel Xeon)."]}